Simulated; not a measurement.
{"formula": "Mg2Pd3Ag", "space_group": "P-3m1", "property": "Bader charges", "method": {"name": "r²SCAN, with Bader's analysis of the density", "program": "our DFT code", "known_error": "In our tests on over 100 crystals, our DFT code's and VASP's mean charges of an element differed by 0.01 e in the median, and by about 0.3 e at most, in perchlorates, where our DFT code's match a calculation with all the electrons."}, "notes": ["A Bader charge is not an oxidation state: in a salt it's usually smaller, and in an alloy it also counts how the atoms share the space.", "Our own script averages the atoms' charges, and gives any maximum of the density on a bond between two like atoms of a non-metal or metalloid to those atoms.", "Electrons between the atoms, as in an electride, count as an atom's unless the density has a maximum there."], "structure": {"cell": {"a": 4.458, "c": 5.483}, "sites": [["Mg", "2d", "1/3", "2/3", 0.1811], ["Pd", "1a", 0, 0, 0], ["Pd", "2d", "1/3", "2/3", 0.6846], ["Ag", "1b", 0, 0, 0.5]], "relaxed_in": "r²SCAN", "starting_structure": "a guess, made by putting other elements into another crystal's structure, and relaxing or resizing it with learned potentials"}, "values": {"mean_charges_e": {"Mg": 1.59, "Pd": -1.0, "Ag": -0.18}, "mean_basin_volumes_Å3": {"Mg": 5.5, "Pd": 22.1, "Ag": 17.2}}, "ground_state": {"method": "r²SCAN", "program": "our DFT code", "energy_above_hull_meV_per_atom": 1, "magnetic_order": "none"}, "run_times": {"this_property": ["Our DFT code, r²SCAN single point with Bader charges (6 atoms, 972 k-points): 13 s on 4 vCPUs (AMD EPYC)."]}}